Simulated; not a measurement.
{"title": "Diffusion of Ga through C49 TiSi₂, as an interstitial", "series": ["Ga in silicides, between the sites", "Guests in C49 TiSi₂, between the sites"], "method": "Plane-wave PAW DFT in our DFT code, in a neutral periodic cell of the ideal crystal, of fixed size, at 0 K, with no zero-point energy or spin–orbit coupling. The learned potential PET-OMat-S 1.0 proposed starting structures, and gives none of the values. r²SCAN relaxed them with quicker settings: a 2×2×2 k-mesh, a smearing of 0.2 eV, coarser grids, larger cores for a host's late metals, and plane waves that fade out around 390 eV. r²SCAN's energies are single points at those structures, on a 5×5×5 mesh (interpolated from a coarser one) with that cutoff at 390 eV and a search for lower electronic and magnetic states, and are extrapolated from a smearing of 0.1 eV to none. PBEsol, RPBE and optB86b-vdW gave single points on the coarse mesh, with spin only where r²SCAN has moments and with those structures stretched to each one's own lattice, and take r²SCAN's correction for the mesh.", "search": "The potential found 21 forms and tried 111 paths between them. r²SCAN then made 25 relaxations, screened the saddles that could matter by single points, and made 18 climbing-image elastic bands, from bent starts. No saddle's vibrations were calculated. The search lets the guest push out a host atom that stays near, but adds no other defect to the ideal crystal. This is diffusion through the perfect lattice, while in a real film grain boundaries are often much faster.", "definitions": "The migration barrier is the highest saddle of the lowest path found on which the guest can travel without end, over the defect's lowest form. The highest saddle over the guest's own element is the solution energy plus the barrier. The guest comes from orthorhombic (α) Ga. A relaxation volume is by how much the defect would swell the crystal at a fixed shape (which the bulk modulus also assumes), and directions are on the conventional cell's three axes.", "known_errors": "Interstitials' barriers in compounds haven't been checked against measurements. In tests, a final mesh 1.6 times as dense moved 9 barriers by 0.01 eV on average (0.4% of their size, and 0.03 eV at most), and 21 vacancies' formation energies by 0.03 eV on average (1.4% of their size, and 0.13 eV at most). Cells of twice the size moved 14 barriers by 0.09 eV on average (3.0% of their size, and 0.39 eV at most), and 12 vacancies' formation energies by 0.07 eV on average (2.3% of their size, and 0.29 eV at most). VASP in our DFT code's place moved 7 barriers by 0.01 eV on average (0.3% of their size, and 0.02 eV at most), and 4 vacancies' formation energies by 0.01 eV on average (0.3% of their size, and 0.02 eV at most). The search can miss a lower path or form. Of 53 routes that a test searched again, twice as hard and with other potentials, 4 ended with a saddle or a resting form over 0.1 eV lower, and 2 with one that much higher, by up to 23% of the barrier. ", "host": {"name": "C49 TiSi₂", "structure": "ZrSi₂ type (C49)", "space_group": "Cmcm (63)", "r²SCAN lattice constants, Å": [3.527, 13.514, 3.565], "r²SCAN bulk modulus, GPa": 139, "supercell": "120 sites, at least 13.2 Å from their images", "formation energy, eV per atom": {"r²SCAN": -0.55, "PBEsol": -0.67, "RPBE": -0.52, "optB86b-vdW": -0.57}, "r²SCAN mean Bader charges, e": {"Ti": 1.25, "Si": -0.62}, "r²SCAN chemical potentials, in eV from the pure elements'": {"Ti-rich (where Si vacancies cost nothing)": {"Ti": -0.25, "Si": -0.71}, "Si-rich": {"Ti": -1.66, "Si": 0.0}}}, "values": {"migration barrier, eV": {"r²SCAN": 1.13, "PBEsol": 1.11, "RPBE": 1.03, "optB86b-vdW": 1.09}, "solution energy, eV": {"r²SCAN": 4.29, "PBEsol": 4.32, "RPBE": 4.13, "optB86b-vdW": 4.24}, "highest saddle over the guest's own element, eV": {"r²SCAN": 5.41, "PBEsol": 5.43, "RPBE": 5.16, "optB86b-vdW": 5.33}, "directions": "That barrier is for travel along [1 0 0] or any equivalent.", "migration barrier within the (0 1 0) plane or any equivalent, eV": {"r²SCAN": 1.18, "PBEsol": 1.17, "RPBE": 1.12, "optB86b-vdW": 1.14}, "migration barrier in all three dimensions, eV": {"r²SCAN": 2.24, "PBEsol": 2.24, "RPBE": 1.99, "optB86b-vdW": 1.97}, "with the guest never resting on a host atom's site": {"lowest such form over the lowest of all, eV": {"r²SCAN": 0.42, "PBEsol": 0.37, "RPBE": 0.43, "optB86b-vdW": 0.38}, "migration barrier from that form, eV": {"r²SCAN": 2.03, "PBEsol": 2.0, "RPBE": 1.73, "optB86b-vdW": 1.76}}, "agreement": "r²SCAN, PBEsol, RPBE and optB86b-vdW put the migration barrier from 1.03 to 1.13 eV, a spread of 9% of r²SCAN's value."}, "rates": {"about": "Each is log₁₀ of a rate in s⁻¹, as ν exp(−E/kT) with that functional's energy. ν is 5.3 THz, the frequency in a sine-shaped well of the limiting hop's r²SCAN height, length and mass. That leaves out the entropy and the number of equivalent hops, which can add two or more decades, and an error of 0.1 eV is 0.75 decades at 400 °C.", "one interstitial's passages over the highest saddle": {"100 °C": {"r²SCAN": -2.5, "PBEsol": -2.2, "RPBE": -1.2, "optB86b-vdW": -2.0}, "400 °C": {"r²SCAN": 4.3, "PBEsol": 4.4, "RPBE": 5.0, "optB86b-vdW": 4.6}, "800 °C": {"r²SCAN": 7.4, "PBEsol": 7.5, "RPBE": 7.9, "optB86b-vdW": 7.6}}}, "the lowest form, in r²SCAN": {"form": "The guest is on a site of Si, 0.31 Å from its centre. An atom of Si (4.1 Å from the guest) lies off the sites, 2.21 Å from an atom of Si.", "guest's nearest atoms' distances, Å": {"Si": [2.33, 2.48, 2.89, 2.9, 2.9, 3.0], "Ti": [2.54, 2.54, 2.65, 2.65]}, "guest's moment, μB": 0.0, "relaxation volume, Å³": 22.6, "atoms around the guest (x y z from it, Å)": "Si 0.00 1.42 -1.84; Si 0.00 1.82 1.68; Ti 1.80 -0.33 1.76; Ti -1.80 -0.33 1.76; Ti 1.80 -0.37 -1.90; Ti -1.80 -0.37 -1.90; Si 0.00 -2.31 1.73; Si -1.76 -2.30 -0.07; Si 1.76 -2.30 -0.07; Si 0.00 -2.34 -1.87; Ti -1.74 2.54 -0.12; Ti 1.74 2.54 -0.12"}, "the highest saddle, in r²SCAN": {"on a hop in which": "an atom of Si moves 1.78 Å and an atom of Si moves 1.77 Å", "guest's nearest atoms' distances, Å": {"Si": [2.25, 2.38, 2.45, 2.75], "Ti": [2.52, 2.73, 2.82, 2.82]}, "guest's moment, μB": 0.0, "relaxation volume, Å³": 25.9, "atoms around the guest (x y z from it, Å)": "Si -2.05 0.58 -0.72; Si 1.56 0.07 1.80; Si 1.57 0.05 -1.87; Ti 1.56 -1.97 -0.07; Ti -0.29 2.08 1.73; Si -2.06 0.06 1.82; Ti -2.08 -1.90 -0.03; Ti -0.27 2.08 -1.89; Si -0.27 -2.50 1.71; Si 1.49 2.65 -0.07; Si -0.29 -2.45 -1.84; Si 3.28 0.08 -0.06"}, "path": {"about": "Energies here are r²SCAN's with the quicker settings, over form A, which is the lowest with the final ones. These hops can be repeated without end, and each round advances the guest by 3.53 Å along [1 0 0] on average.", "forms": {"A": {"energy, eV": 0.0, "form": "The guest is on a site of Si, 0.31 Å from its centre. An atom of Si (4.1 Å from the guest) lies off the sites, 2.21 Å from an atom of Si."}, "B": {"energy, eV": 0.09, "form": "The guest is on a site of Si, 0.32 Å from its centre. An atom of Si (2.3 Å from the guest) lies off the sites, 2.21 Å from an atom of Si."}, "C": {"energy, eV": 0.44, "form": "The guest lies off the sites, 1.76 Å from the nearest."}, "D": {"energy, eV": 0.15, "form": "The guest is on a site of Si, 0.07 Å from its centre. An atom of Si (4.1 Å from the guest) lies off the sites, 2.21 Å from an atom of Si."}}, "hops": [{"from": "B", "to": "C", "in which": "the guest moves 1.74 Å and an atom of Si moves 1.72 Å", "top, eV": 1.04}, {"from": "C", "to": "B", "in which": "the guest moves 1.74 Å and an atom of Si moves 1.72 Å", "top, eV": 1.04}, {"from": "B", "to": "D", "in which": "an atom of Si moves 1.78 Å and an atom of Si moves 1.77 Å", "top, eV": 1.13}, {"from": "D", "to": "D", "in which": "an atom of Si moves 1.72 Å and an atom of Si moves 1.72 Å", "top, eV": 0.94}, {"from": "D", "to": "B", "in which": "an atom of Si moves 1.78 Å and an atom of Si moves 1.77 Å", "top, eV": 1.13}]}, "run_times": ["r²SCAN relaxation of the perfect supercell, in our DFT code (120 atoms): 64 s on 16 vCPUs (AMD EPYC).", "r²SCAN single points at the full cutoff, on the fine mesh with a search for lower electronic states, and on the coarse mesh, in our DFT code, 13 runs (120 to 121 atoms): 25 to 32 s each on one H100.", "single points in PBEsol, RPBE, optB86b-vdW, in our DFT code, 2 runs (120 to 121 atoms): 12 to 51 s each on one H100.", "relaxations of a reference crystal or molecule in each functional, in our DFT code, 8 runs (2 to 8 atoms): 5 to 217 s each on 8 vCPUs (AMD EPYC, Intel Xeon).", "a search for forms and paths with the learned potential PET-OMat-S 1.0, which only proposes structures (121 atoms): 1,068 s on 8 vCPUs (AMD EPYC).", "a stretch of the search for the lowest path, which is many r²SCAN relaxations and elastic bands, in our DFT code (121 atoms): 333 s on one H100."]}